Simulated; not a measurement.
{"series": "Adsorption of the compounds MH3 on α-cristobalite SiO₂(101) with 2.4 OSiMe₃ and 2.4 OH per nm²", "what_changes": "the central atom M", "about": "These values are gathered from the members' own records, and the series may have further members that aren't given here. A pair of members is compared in the methods that have both. The methods disagree on it if two put it in opposite orders, each by more than any stated margin, and it's otherwise too close to tell if one is within that margin. Signs are counted likewise. A percentage is null where the mean size is within the margin. Agreement between methods doesn't show that they're right.", "quantities": [{"quantity": "adsorption energy, in eV", "methods_and_checks": ["Plane-wave PAW DFT, with one adsorbate in a periodic slab's cell. A learned potential proposed the poses, r²SCAN+rVV10 relaxed the best, and the other functionals took its lowest structure, which they relaxed again on metals and left as it was elsewhere, so another form may be lower in them. Each value is for the lowest structure found in which the adsorbate stays whole, counted from the clean slab and the free adsorbate, and is negative for binding. A member that reacted in every start, or in effect in its lowest structure, is missing. Reactions weren't searched for and no barrier was calculated, so a member with no remark on a lower product may be only metastable too. Members can also differ in their cell, as each one's coverage shows, and unlike surfaces in their slab's thickness and in how fully they're ended."], "members": [{"member": "BH3", "note": "0.6 per nm²; B bonded to the surface's O at 1.68 Å, reaching below the outermost atoms; counted from the monomer, though its vapour can be largely dimers; the search also met a lower product of a reaction, at -0.91 eV in r²SCAN+rVV10; its class is unchecked against measurements; its own record has a doubt", "r²SCAN+rVV10": -0.82, "rev-vdW-DF2": -0.78, "RPBE-D3": -0.64, "HSE06-D3": -0.84, "ωB97M-V": -0.79}, {"member": "PH3", "note": "0.6 per nm²; no bond to the surface, reaching below the outermost atoms; its class is unchecked against measurements", "r²SCAN+rVV10": -0.34, "rev-vdW-DF2": -0.32, "RPBE-D3": -0.28, "HSE06-D3": -0.42, "ωB97M-V": -0.37}, {"member": "AsH3", "note": "0.6 per nm²; no bond to the surface, reaching below the outermost atoms; its class is unchecked against measurements", "r²SCAN+rVV10": -0.33, "rev-vdW-DF2": -0.28, "RPBE-D3": -0.28, "HSE06-D3": -0.43, "ωB97M-V": -0.38}], "agreement": {"margin": 0.05, "all methods": {"on_each_member's_sign": {"agree": 3, "disagree": 0}, "on_each_pair's_order": {"agree": 2, "disagree": 0, "too_close_to_tell": 1}}, "rev-vdW-DF2 against r²SCAN+rVV10": {"on_each_member's_sign": {"agree": 3, "disagree": 0}, "on_each_pair's_order": {"agree": 2, "disagree": 0, "too_close_to_tell": 1}, "mean_difference": 0.0367, "mean_absolute_difference_as_percent_of_the_mean_size": 7.4, "mean_absolute_difference_in_changes_between_members_as_percent_of_their_mean_size": 6.1}, "RPBE-D3 against r²SCAN+rVV10": {"on_each_member's_sign": {"agree": 3, "disagree": 0}, "on_each_pair's_order": {"agree": 2, "disagree": 0, "too_close_to_tell": 1}, "mean_difference": 0.0967, "mean_absolute_difference_as_percent_of_the_mean_size": 19.5, "mean_absolute_difference_in_changes_between_members_as_percent_of_their_mean_size": 26.5}, "HSE06-D3 against r²SCAN+rVV10": {"on_each_member's_sign": {"agree": 3, "disagree": 0}, "on_each_pair's_order": {"agree": 2, "disagree": 0, "too_close_to_tell": 1}, "mean_difference": -0.0667, "mean_absolute_difference_as_percent_of_the_mean_size": 13.4, "mean_absolute_difference_in_changes_between_members_as_percent_of_their_mean_size": 16.3}, "ωB97M-V against r²SCAN+rVV10": {"on_each_member's_sign": {"agree": 3, "disagree": 0}, "on_each_pair's_order": {"agree": 2, "disagree": 0, "too_close_to_tell": 1}, "mean_difference": -0.0167, "mean_absolute_difference_as_percent_of_the_mean_size": 7.4, "mean_absolute_difference_in_changes_between_members_as_percent_of_their_mean_size": 16.3}}}]}